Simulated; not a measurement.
{"formula": "V10Ge6C", "space_group": "P-31m", "property": "magnetic ground state among collinear orders", "method": {"name": "r²SCAN", "program": "dft", "known_error": "On metals of V to Ni other than oxides and halides in our tests, it told rightly whether a magnet has a net moment or is an antiferromagnet in 82 of 96, made strong magnets' net moments 14% too large on average, and gave moments to 13 of 22 that have no magnetic order. Its competing phases and elements may have used any of our builds. Put on one zero, their energies agreed within 0.13 meV per atom in nine of ten, but about one magnetic run in fifty ended in another state."}, "notes": ["The moments are spins alone, and a site's is that within a sphere whose radius is about 0.4 of its atom's shortest bond.", "A label such as V1 counts that element's sites, in the structure's order.", "The polarisation is averaged over about 0.1 eV.", "Moments that are too large can reverse the polarisation's sign, as they do in iron.", "In our tests r²SCAN made most magnetic metals' net moments too large, a few by over half. A weak moment can be several times too large, and even a large one may not be real."], "caution": "Some of these results are doubtful; see the notes after them.", "structure": {"cell": {"a": 7.247, "c": 4.892}, "sites": [["V", "2c", "1/3", "2/3", 0], ["V", "2d", "1/3", "2/3", 0.5], ["V", "6k", 0.2337, 0, 0.2437], ["Ge", "6k", 0.3984, 0, 0.745], ["C", "1a", 0, 0, 0]], "relaxed_in": "r²SCAN", "starting_structure": "a guess, made by putting other elements into another crystal's structure, and relaxing or resizing it with learned potentials"}, "values": {"magnetic_order": "ferrimagnetic", "kind_of_order_is_decided_in_this_method": false, "net_moment_μB_per_formula_unit": 1.15, "magnetisation_T": 0.06, "site_moments_μB": {"V1": 0.44, "V2": -0.52, "V3": 0.19, "C": -0.04}, "spin_polarisation_at_fermi_level_percent": 21, "list_of_orders": [{"order": "the ground state's order (spins opposed in all of the V1–V2 pairs at 2.45 Å, none of the V1–V3 pairs at 3.09 Å and all of the V2–V3 pairs at 3.11 Å)", "energy_meV_per_magnetic_atom": 0}, {"order": "spins opposed in all of the V1–V2 pairs at 2.45 Å, none of the V1–V3 pairs at 3.09 Å and all of the V2–V3 pairs at 3.11 Å (0.4 μB on only 7/10 of the V)", "energy_meV_per_magnetic_atom": 0.1}, {"order": "spins opposed in all of the V1–V2 pairs at 2.45 Å (0.4 μB on only 2/5 of the V)", "energy_meV_per_magnetic_atom": 2.1}]}, "ground_state": {"method": "r²SCAN", "program": "dft", "energy_above_hull_meV_per_atom": 0}, "notes_on_the_results": {"notes": ["By their coarse meshes of k-points, the list's energies can be several meV off.", "The magnetic order is undecided, since the lowest states are too close to rank with confidence. One of them has a net moment of 0.8 μB per formula unit, and the values are for another. Spins are opposed in all of the V1–V2 pairs at 2.45 Å. DFT often gives a metal weak moments that the real one lacks, so this one's may not be real.", "This is the lowest state found from 72 collinear starts. The list's distances and energies, per magnetic atom, are from rougher runs with fewer k-points, on the structure relaxed from parallel spins. Some spins of a parallel start turned over by themselves, so there is no relaxed parallel state to compare with. The list leaves out further states, from +2.5 up. The atoms that count as magnetic here are 2/5 of the V."]}}